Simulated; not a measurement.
{"formula": "Fr2LiCmBr6", "space_group": "Fm-3m", "property": "a calculation that gave no result", "of": {"calculation": "magnetocrystalline anisotropy", "settings": {"functional": "r2SCAN", "self-consistent": true}}, "method": {"name": "magnetocrystalline anisotropy, for the crystal as relaxed in r²SCAN+rVV10", "program": "dft"}, "notes": ["The remaining notes are on the crystal's structure and ground state.", "Nearly all the compounds of Cm and Fr from which the hull is built are copies of like elements' compounds, so a missing competing phase is likelier than usual.", "The gap of a halide in r²SCAN+rVV10 is typically 25 to 35% too narrow, by our tests.", "With spin–orbit coupling a gap in r²SCAN+rVV10 is usually too narrow, so it needn't be nearer the real one than the gap without.", "r²SCAN+rVV10 can choose the wrong magnetic order, or give one to a crystal that really has none."], "caution": "The crystal's structure or ground state is in some doubt; see the notes after the results.", "structure": {"cell": {"a": 11.114}, "sites": [["Fr", "8c", 0.25, 0.25, 0.25], ["Li", "4a", 0, 0, 0], ["Cm", "4b", 0.5, 0.5, 0.5], ["Br", "24e", 0.2449, 0, 0]], "relaxed_in": "r²SCAN+rVV10", "starting_structure": "a guess, made by putting other elements into another crystal's structure, with its cell estimated from like compounds, by learned potentials and a fit to DFT's volumes"}, "ground_state": {"method": "r²SCAN+rVV10", "program": "dft", "energy_above_hull_meV_per_atom": 0, "magnetic_order": "ferromagnetic", "kind_of_order_is_decided_in_this_method": false}, "notes_on_the_results": {"notes": ["The anisotropy is not settled, since it is cubic, and a 5f shell with a moment can give it a huge anisotropy of fourth order, which isn't calculated. The finest k-mesh has 27 points, with 188 empty bands and a smearing of 0.05 eV. By its cubic symmetry the crystal has no anisotropy of second order.", "The remaining notes are on the crystal's structure and ground state.", "The magnetic order is undecided, since the lowest states are too close to rank with confidence. The spins lie 7.9 Å or more apart and hardly couple, so they would be paramagnetic at all but the lowest temperatures.", "The gap depends on the order: in r²SCAN+rVV10 and on the same k-points, another state, with opposed spins and no net moment, has a gap that is 0.06 eV wider."]}, "run_times": {"this_calculation": ["r²SCAN single point with force-theorem magnetic anisotropy (10 atoms, 3×3×3 k-mesh, spin-polarised): 52 s on 4 vCPUs (Intel Xeon)."]}}